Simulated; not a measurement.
{"property": "local vibrational modes of a defect", "host": "cubic BN", "formula": "BN", "defect": "C on a site of N paired with S on a site of N", "symbol": "C_N–S_N", "charge": "+1", "space_group_of_the_host": "F-43m", "series": ["Local modes of C on a site of N paired with another defect, in cubic BN", "Local modes of C_N–S_N in cubic BN, by charge", "Local modes of C_N–S_N(+1) across hosts"], "method": "Every value is calculated by DFT, and not measured, in the plane-wave PAW program VASP 6.6.1, and is in the meta-GGA r²SCAN unless it's under another method's name. The cell has 216 sites, on the lattice of r²SCAN in our DFT code, with one mean-value k-point, a cutoff of 500 eV and the PAW files B_GW, C_GW_new, N_GW_new and S_GW. Its charge has a uniform background, and its forces no correction for that. Each run began with a rough one in PBEsol, from neutral atoms, whose mismatch in charge can set off a BRMIX warning there. The form and spin that it starts from were the lowest at this charge in HSE06, in a search of many sites, shapes and spins in our DFT code, on an earlier build, in which this charge is stable for some Fermi levels. That leaves out states whose carrier spreads into the host's bands. Such a search misses a lower form in about 4% of cases. r²SCAN relaxed that start, and moved the light atom (C#1) by ±0.02 Å along three axes. The other force constants began as the perfect supercell's in r²SCAN, with guessed springs for new bonds. Those that a local mode needs were then calculated, by further moves along it, until at least 95% of it lay along calculated moves. That analysis is by our own code. To compare methods, r²SCAN, the screened hybrid HSE06 and the GGAs PBEsol and RPBE were each set to relax the defect in a cell of 96 sites with one k-point, and to move one light atom there along its stiffest axis. All keep that one lattice. Each method's own would change its values. There is no dispersion term, spin–orbit coupling, temperature or zero-point expansion of the lattice.", "lab_check": "For modes of heavier atoms, r²SCAN passed a check against 45 measured lines in semiconductors, with none in an oxide. It found no mode for one. Its harmonic values of the rest were 2.0% off on average and 9% at worst, and its changes between defects in one host were 8% off, with the right sign in 269 of the 270 that were over 3%. HSE06 was about 2% off, and PBEsol and RPBE 3 to 4% too low. Over both H and heavier atoms, 45 isotope shifts were 4.6% off. Most of the measured lines were read in abstracts, reviews and tables, and no mode in a gap of the host's bands was among them.", "known_error": "Most defects' modes in such crystals differ by under 3% between this cell and a smaller one. But among those for which the smaller was given up, as here, they differed by up to 15%, and no cell larger than this one was tried. Harder PAW files at 950 eV changed 115 defects' modes by 0.5% on average and 7% at most. Moving every atom changed three defects' by at most 0.2%. A mode near a band's edge can count as local in one cell and not in another, and one can be missed if it's weakly localised, above all in a gap, or if it lies mostly on a displaced neighbour. Under 1,000 cm⁻¹ HSE06's values, which come from its forces, are now and then rough. ", "definitions": "A local mode here lies outside the perfect crystal's phonon bands (over 1% above their top, or in a gap and 2.5% clear of them), and has at least 30% of its kinetic energy on the light atoms and their neighbours. The defect's other atoms may have modes of their own, which are given apart, and only where they were calculated and lie over 2% above the bands. The point group is that of the atoms within about 3 Å of the defect, to 0.05 Å. Modes that it makes degenerate are given as one, at their mean, since the cell's shape and its k-points can split them, and can lower the point group too. Wavenumbers are harmonic unless they're called anharmonic, and are for each element's commonest isotope. Whether a mode shows in infrared absorption or Raman scattering isn't calculated. A light atom's force constants and own wavenumbers are with every other atom held, along its three principal axes, and aren't lines of a spectrum. Its quartiles are those of the wavenumbers among which its kinetic energy along that axis is shared once all atoms move. Inside the host's bands these are rough, since they rest mostly on the perfect crystal's force constants, and are no sharp lines. A small v is a vacancy.", "notes": ["A smaller cell, of 96 sites, was tried first and given up. A light atom's bond came out 1.4% off the search's."], "structure_in_r²SCAN": {"shape": "One C lies on a 4-fold site of N, with 4 B at 1.57 to 1.67 Å. One S lies on a 4-fold site of N, with 4 B at 1.79 to 1.80 Å. Those two atoms are 2.51 Å apart.", "point_group": "Cs", "atoms_Å": {"C#1": "0.000 0.000 0.000", "B#2": "-0.937 0.869 0.905", "B#3": "0.907 0.869 -0.935", "B#4": "0.761 -1.140 0.760", "B#5": "-0.941 -1.014 -0.940", "S#6": "1.777 -0.048 1.777"}, "largest_force_left_eV/Å": 0.008}, "electrons_in_r²SCAN": {"net_spin_μB": 1, "moments_in_the_atoms'_spheres_μB": {"C#1": 0.24, "B#5": 0.08, "S#6": 0.08}, "least_gap_within_one_spin_at_the_k_point_eV": 0.74, "energies_of_other_net_spins_above_it_unrelaxed_with_96_sites_and_one_k_point_eV": {"3 μB": 5.42}}, "top_of_the_host's_phonon_bands_in_r²SCAN": "1312 cm⁻¹, from the force constants of a perfect cell of 216 sites. Those lack the long-range field of the longest longitudinal optical waves, which may lie higher, or in a gap. Without that field a gap among the optical bands can also close, and a mode in it then isn't listed.", "local_modes": "In r²SCAN none was found about C#1, whose motion is shared among the host's own modes, or only weakly localised.", "light_atoms_in_r²SCAN": [{"atom": "C#1", "neighbours_Å": {"B#2": 1.566, "B#3": 1.566, "B#4": 1.567, "B#5": 1.672}, "principal_axes": [{"axis": "0.70 0.04 -0.71", "force_constant_eV/Å²": 41.9, "own_wavenumber_cm⁻¹": 975, "quartiles_cm⁻¹": [680, 1070, 1170]}, {"axis": "0.18 -0.98 0.12", "force_constant_eV/Å²": 37.9, "own_wavenumber_cm⁻¹": 927, "quartiles_cm⁻¹": [620, 1000, 1090]}, {"axis": "0.69 0.21 0.69", "force_constant_eV/Å²": 23.9, "own_wavenumber_cm⁻¹": 736, "quartiles_cm⁻¹": [610, 740, 790]}]}], "own_wavenumber_of_C#1_along_its_stiffest_axis": {"by_method_with_96_sites_and_one_k_point_cm⁻¹": {"r²SCAN": 988, "HSE06": 985, "PBEsol": 975, "RPBE": 984}, "methods'_range_as_%_of_their_mean": 1.4}, "bonds_by_method_with_96_sites_and_one_k_point_Å": {"mean from C#1 to B#2, B#3 and B#4": {"r²SCAN": 1.57, "HSE06": 1.573, "PBEsol": 1.572, "RPBE": 1.571}}, "host_crystal": {"primitive_cell_Å": ["1.8049 -1.8049 0.0000", "-1.8049 0.0000 -1.8049", "1.8049 1.8049 0.0000"], "supercell_matrices": {"216 sites": [[-3, 0, 3], [-3, 0, -3], [-3, -6, -3]], "96 sites": [[2, -2, 0], [4, 3, 3], [-2, 1, 3]]}}, "run_times": ["r²SCAN relaxation, force constants and local modes, in VASP, in the small cell (96 atoms): 1,096 s on 16 vCPUs (AMD EPYC).", "r²SCAN relaxation, force constants and local modes, in VASP, in the main cell (216 atoms): 1,538 s on 16 vCPUs (AMD EPYC).", "r²SCAN relaxation and displacements, in VASP, in the small cell (96 atoms): 744 s on 16 vCPUs (AMD EPYC).", "HSE06 relaxation and displacements, in VASP, in the small cell (96 atoms): 867 s on 32 vCPUs (Intel Xeon).", "PBEsol relaxation and displacements, in VASP, in the small cell (96 atoms): 395 s on 16 vCPUs (AMD EPYC).", "RPBE relaxation and displacements, in VASP, in the small cell (96 atoms): 255 s on 16 vCPUs (AMD EPYC).", "r²SCAN single point at another spin, in VASP, in the small cell (96 atoms): 90 s on 16 vCPUs (AMD EPYC)."]}